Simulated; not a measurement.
{"reaction": "Mo((CH3)3CN)2(N(CH3)2)2 + AlH(CH3)2 → MoH((CH3)3CN)2(N(CH3)2) + Al(N(CH3)2)(CH3)2", "what": "Exchange of ligands in the gas: N(CH3)2 on Mo changes places with H on the Al of AlH(CH3)2.", "abbreviations": {"(CH3)3CN": "tert-butylimido, bound by N"}, "about": "One reaction of two uncharged molecules in the gas. The first is a precursor for atomic layer or chemical vapour deposition, a fragment of one or the product of its earlier exchanges, and the other a co-reactant, etchant, by-product or radical that it may meet. Such reactions run where doses overlap, and are only analogues of those on a surface. The reaction was listed by rule, so the same pair may react faster in another way, and its molecules may never have been made. Each is taken as a monomer, though some, such as BH3 and many of Al's, dimerise. Formulas show which atoms are joined, and no multiple bonds.", "method": {"program": "PySCF 2.15.1, in Gaussian basis sets with density fitting. Elements beyond Kr have scalar-relativistic core potentials, and lighter ones no relativity.", "search": "The learned potential OrbMol-v2 searched each molecule's shapes, conformers and spins. It sought the path from random guesses with the bonds half made, and by drawing the free molecules together, and followed each saddle down on both sides. Isomers of one complex are taken to interconvert freely.", "structures": "The lowest few forms of each molecule and the lowest path's saddles were relaxed in ωB97X-D3(BJ), in def2-TZVP with def2-SVP on C and H. So were that path's intermediates, and the reactants' complex and the deepest one where the potential binds them by over 34 kJ/mol, in one whole spin. That functional also gave the harmonic vibrations (by finite differences), the dipoles, the Mayer bond orders and the Hirshfeld charges, whose free atoms are spherical, spin-restricted Hartree–Fock ones.", "energies": "Single points on those structures in def2-TZVPD, with no counterpoise correction. ωB97M-V is the main method, and each molecule has the spin that is lowest in it. Open shells are unrestricted, and so is a singlet saddle, pair's complex or molecule with a partly filled d shell, where ωB97X-D3(BJ) finds that lower. Those states were tested for stability only in that functional, from which the others start. The d⁰ molecules of Cr, Ru and Os were tested too, unless a doubt says otherwise, but are taken as open shells only where all four functionals prefer that by 8 kJ/mol or more, since exact exchange favours it. Other singlet molecules are restricted and untested. r²SCAN has no exact exchange, and usually puts barriers too low. Spin–orbit coupling is left out, but for the levels of free O, OH and halogen atoms, which are from separate first-order PBE0 runs in our DFT code.", "thermal_terms": "Ideal gases at 1 bar, of rigid rotors with unscaled harmonic vibrations, each in one conformer. The entropy of modes under about 100 cm⁻¹ is damped by Grimme's formula. All the methods share these terms.", "rates": "Transition-state theory from the free reactants over each saddle, with Eckart's tunnelling. That is in series with their meeting, as hard spheres 5 Å across, and with the products' parting, by detailed balance with such a meeting (or for a single product, with its falling apart at kT/h). They're forward rates, in the limit of high pressure, with any complex in a steady state. An error of 10 kJ/mol changes one eightfold at 300 °C. The shared entropies' error can be tenfold too, and isn't in the spread."}, "known_errors": ["Against measurements on small molecules, ωB97M-V missed three of our five marks. Its reaction enthalpies are off by 7 kJ/mol on average (8%) in 27 cases with no transition metal, which passed, and by 20 (24%) in 14 with one, which missed. Its 16 rates of abstraction are off threefold on average, which passed. Its 12 other rates are off twentyfold, and their changes between like cases by 106%, which missed. The worst are its only two of transition metals: Ti(NMe2)4 with NH3 is ten million times too slow, for no known reason, and Fe(CO)4 with H2, which changes spin, 20,000 times too fast. Its 20 activation energies are off by 7 kJ/mol (42%), which missed. In that order CCSD(T), which lacks that Ti case, is off by 6%, 16%, elevenfold, eightfold and 21%. Four more cases have no calculated rate. Nearly all the rates are of silanes and germanes, and none is of Mo, W, Ru, Rh or Ir, nor of an exchange between centres, a silylation, an addition to an oxo or a transfer of O.", "In 47 random cases with a rate, most of them small, a separate search from other random starts gave one over ten times higher in 1 (2%), by 300,000 times, and over ten times lower in 2.", "DFT refines only the potential's lowest saddle for a stage, unless that fails. "], "molecules": {"Mo((CH3)3CN)2(N(CH3)2)2": {"spin": "singlet", "reacting_bonds": ["Mo–N 1.96 Å, order 0.81"], "charges_e": ["Mo +0.76"], "dipole_D": 0.44, "symmetry_number": 2}, "AlH(CH3)2": {"spin": "singlet", "reacting_bonds": ["Al–H 1.59 Å, order 0.94"], "charges_e": ["Al +0.55"], "dipole_D": 0.75, "symmetry_number": 2}, "MoH((CH3)3CN)2(N(CH3)2)": {"spin": "singlet", "reacting_bonds": ["Mo–H 1.72 Å, order 0.90"], "charges_e": ["Mo +0.65"], "dipole_D": 2.24, "symmetry_number": 1}, "Al(N(CH3)2)(CH3)2": {"spin": "singlet", "reacting_bonds": ["Al–N 1.78 Å, order 1.14"], "charges_e": ["Al +0.57"], "dipole_D": 0.17, "symmetry_number": 2}}, "reaction_enthalpy_at_298_K_kJ_mol": {"ωB97M-V": -47.9, "PW6B95-D3(BJ)": -39.9, "PBE0-D3(BJ)": -36.2, "r²SCAN-D4": -36.8, "range": "11.7 kJ/mol, 29% of their mean size", "signs": "agree"}, "of_which_zero_point_kJ_mol": 6.8, "reaction_entropy_at_298_K_J_mol_K": -9.0, "ωB97M-V_reaction_free_energy_at_1_bar_kJ_mol": {"100 °C": -45.2, "200 °C": -45.4, "300 °C": -45.7, "400 °C": -46.1}, "paths": [{"whole_spin": "singlet", "tries": 100, "path": "The lowest found. A lower one may exist.", "stages": [{"no_barrier": "On the potential the free reactants can fall together into an intermediate with both the old and the new bonds with no barrier. ωB97X-D3(BJ) single points at 18 places on that approach, from +8 to -174 kJ/mol over those molecules in their lowest spins, show none over 4 kJ/mol, though one between two of them wouldn't show, and that functional and basis tend to bind more than ωB97M-V does."}, {"no_barrier": "On the potential the free products can fall together into an intermediate with both the old and the new bonds with no barrier. ωB97X-D3(BJ) single points at 25 places on that approach, from +8 to -132 kJ/mol over those molecules in their lowest spins, show none over 4 kJ/mol, though one between two of them wouldn't show, and that functional and basis tend to bind more than ωB97M-V does."}], "lowest_complexes_found": [{"what": "the products' complex", "enthalpy_over_the_free_reactants_at_298_K_kJ_mol": {"ωB97M-V": -221.5, "PW6B95-D3(BJ)": -209.4, "PBE0-D3(BJ)": -205.9, "r²SCAN-D4": -199.1, "range": "22.4 kJ/mol, 11% of their mean size", "signs": "agree"}, "entropy_at_298_K_J_mol_K": -244.5, "parting": ["Mo–N 2.24 Å, order 0.52", "Al–H 4.06 Å, order 0.00"], "forming": ["Mo–H 1.71 Å, order 0.84", "Al–N 1.93 Å, order 0.59"], "other_bonds_between_the_two": ["N–Al 1.94 Å, order 0.56"], "charge_on_the_first_reactants_atoms_e": 0.15}, {"what": "an intermediate with both the old and the new bonds", "enthalpy_over_the_free_reactants_at_298_K_kJ_mol": {"ωB97M-V": -140.9, "PW6B95-D3(BJ)": -146.3, "PBE0-D3(BJ)": -145.0, "r²SCAN-D4": -142.6, "range": "5.4 kJ/mol, 4% of their mean size", "signs": "agree"}, "entropy_at_298_K_J_mol_K": -218.1, "parting": ["Mo–N 2.21 Å, order 0.48", "Al–H 1.69 Å, order 0.49"], "forming": ["Mo–H 1.92 Å, order 0.37", "Al–N 1.92 Å, order 0.62"], "other_bonds_between_the_two": ["Mo–Al 2.89 Å, order 0.15"], "charge_on_the_first_reactants_atoms_e": 0.14}]}], "rates": {"no_saddle": "The methods enter only by the reaction's free energy, so their agreement says nothing of the rate's error.", "°C": [100, 200, 300, 400], "log10_rate_constant_cm3_per_molecule_and_s": {"hard spheres": [-9.5, -9.5, -9.4, -9.4]}, "ωB97M-V_log10_chance_per_collision": [0.0, 0.0, 0.0, 0.0], "ωB97M-V_limited_at_300_°C_by": "the reactants' meeting, so this is only a ceiling, and the need to line up can make the real rate far lower"}, "doubts": ["Some of these results are doubtful; see the notes after them."], "notes_on_the_results": {"doubts": ["At 100 °C and 1 bar a complex's free energy in ωB97M-V is 86 kJ/mol under both the free reactants' and the products'. So once collisions have cooled it the pair can be held there, and the products may come far more slowly than this rate, which counts only free reactants."]}, "run_times": ["search over shapes, conformers and spins, with the learned potential OrbMol-v2, 2 runs (39 to 47 atoms): 222 to 395 s each on 16 vCPUs (AMD EPYC).", "ωB97X-D3(BJ) relaxations and vibrations, and single points in four functionals, in PySCF (47 atoms): 9,578 s on 32 vCPUs (Intel Xeon).", "search over shapes, conformers and spins, with the learned potential OrbMol-v2, 2 runs (10 to 18 atoms): 15 to 38 s each on 4 vCPUs (AMD EPYC).", "ωB97X-D3(BJ) relaxations and vibrations, and single points in four functionals, in PySCF (10 atoms): 106 s on 4 vCPUs (AMD EPYC).", "ωB97X-D3(BJ) relaxations and vibrations, and single points in four functionals, in PySCF (39 atoms): 6,853 s on 16 vCPUs (Intel Xeon).", "ωB97X-D3(BJ) relaxations and vibrations, and single points in four functionals, in PySCF (18 atoms): 494 s on 8 vCPUs (Intel Xeon).", "search for a reaction's path, with the learned potential OrbMol-v2 (57 atoms): 2,602 s on 16 vCPUs (Intel Xeon).", "ωB97X-D3(BJ) single points along a path, in PySCF, 2 runs (57 atoms): 2,821 to 3,330 s each on 32 vCPUs (AMD EPYC, Intel Xeon).", "ωB97X-D3(BJ) relaxation of a complex, its vibrations, and single points in four functionals, in PySCF, 3 runs (57 atoms): 19,391 to 44,583 s each on 32 vCPUs (AMD EPYC, Intel Xeon)."]}